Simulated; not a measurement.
{"formula": "CmBr2Cl", "space_group": "Pm", "property": "effective masses", "method": {"name": "r²SCAN+rVV10 without spin–orbit coupling or phonons, as the bare bands' conductivity masses, averaged over each edge's carriers at 300 K", "program": "The DFT code and BoltzTraP2 26.3.1", "known_error": "We have no test on magnets or on bands as narrow as its electrons', whose masses depend strongly on the functional, and whose real carriers often hop as small polarons."}, "notes": ["A carrier's mass is the harmonic mean over directions.", "The distance to the next band is the least at one k-point, among the states within 0.1 eV of the edge.", "The moments are held in their order, which a real crystal may have lost at 300 K. Another order, even of nearly the same energy, can halve or double a heavy mass.", "Values are capped at 50 mₑ. A heavier mass is only rough, and the interpolation's noise can make it far too light.", "In reality an actinide's 5f bands are much changed by spin–orbit coupling and by correlation, which are left out, so the figures for any edge that is made of them are only a rough guide.", "The remaining notes are on the crystal's structure and ground state.", "Nearly all the compounds of Cm from which the hull is built are copies of like elements' compounds, so a missing competing phase is likelier than usual.", "The gap of a halide in r²SCAN+rVV10 is typically 25 to 35% too narrow, by our tests.", "With spin–orbit coupling a gap in r²SCAN+rVV10 is usually too narrow, so it needn't be nearer the real one than the gap without.", "r²SCAN+rVV10 can choose the wrong magnetic order, or give one to a crystal that really has none."], "caution": "Some of these results are doubtful; see the notes after them.", "values": {"electron_mass_mₑ": "over 50", "electron_masses_by_direction_mₑ": {"along b": 33, "at 13° from a": "over 50", "at 13° from the normal to the ab plane": "over 50"}, "electron_density_of_states_mass_mₑ": 17, "effective_density_of_conduction_states_at_300_K_per_cm3": 1.8e+21, "distance_to_the_next_conduction_band_of_its_spin_eV": 0.0, "hole_mass_mₑ": 2.9, "hole_masses_by_direction_mₑ": {"at 20° from the normal to the bc plane": 1.9, "along b": 2.4, "at 20° from c": 11}, "hole_density_of_states_mass_mₑ": 4.0, "effective_density_of_valence_states_at_300_K_per_cm3": 2e+20, "distance_to_the_next_valence_band_of_its_spin_eV": 0.01}, "structure": {"cell": {"a": 7.605, "b": 4.245, "c": 7.787, "beta": 118.64}, "sites": [["Cm", "1a", 0, 0, 0], ["Cm", "1b", 0.338, 0.5, 0.6687], ["Br", "1a", 0.0417, 0, 0.6302], ["Br", "1a", 0.3875, 0, 0.4218], ["Br", "1a", 0.5721, 0, 0.9566], ["Br", "1b", 0.9665, 0.5, 0.2539], ["Cl", "1b", 0.2579, 0.5, 0.0193], ["Cl", "1b", 0.7582, 0.5, 0.7466]], "relaxed_in": "r²SCAN+rVV10", "starting_structure": "a guess, made by putting other elements into another crystal's structure, with its cell estimated from like compounds, by learned potentials and a fit to DFT's volumes"}, "ground_state": {"method": "r²SCAN+rVV10", "program": "dft", "energy_above_hull_meV_per_atom": 10, "magnetic_order": "antiferromagnetic"}, "notes_on_the_results": {"notes": ["Electrons: 32.7 mₑ along b, 68 at 13° from a and 70 at 13° from the normal to the ab plane, with a harmonic mean of 50. Their density-of-states mass, with all bands and valleys, is 17.4 mₑ. At the edge's own wavevector, the next band of its spin lies 0.04 eV higher. Among the states within 0.1 eV of the edge, that vertical distance falls to zero.", "HSE06 puts a band edge in another valley, so the masses may differ from these.", "The magnetic cell is twice as large as the crystal's primitive cell. That folds the bands, so the next band can be the same one, brought from another wavevector."]}, "run_times": {"this_property": ["r²SCAN+rVV10 single point with band energies, 5 runs (16 atoms, 90 k-points, spin-polarised): from 2.4 min (bands at 68 k-points) to 5.1 min (bands at 309 k-points) on 16 vCPUs, summing to 20 min.", "BoltzTraP2, band interpolation and Boltzmann transport (16 atoms, 40 bands, 605 irreducible k-points): 19 s on 4 vCPUs (Intel Xeon).", "Together these used 5.3 vCPU-hours."]}}